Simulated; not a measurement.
{"material": "P4/mmm TiAl(110) on Pa-3 RuS₂(100)", "family": "metals on semiconductors and insulators", "design": {"substrate": "RuS2", "film": "TiAl", "fit": 1}, "method": "One abrupt interface between two stoichiometric slabs in vacuum, at 0 K, with the film strained to the substrate. Indices are on the axes of each space group's standard setting. Each crystal was relaxed beforehand in r²SCAN+rVV10 in VASP. The learned potential PET-MAD ranked its faces and endings, and with D3 chose the arrangement, and but for magnetic metals and some other magnets set the film's thinning and inner displacements and each slab's far face, which DFT holds as they are. r²SCAN+rVV10 in our DFT code (PAW, 480 eV, dipole correction) relaxed up to 6 Å on each side of the interface, and the same atoms of each slab alone, for up to three pairs of endings. The values are those of the pair with the highest work of separation less the cost of its two cuts, which is the potential's less what the bare slabs gain in DFT. Band edges are those of the unstrained bulk crystals in HSE06, plus any spin–orbit shift from r²SCAN in VASP, lined up by the atoms' potentials in each slab's middle, and followed to the interface along any field there.", "check_against_measurements": {"summary": "The barriers were compared with published measurements on 249 pairs, whatever face was measured and with a pair's two barriers related by its measured gap, and were 0.45 eV off for electrons and 0.53 for holes (root mean square), with the largest misses on wide gaps. Their differences between two substrates under one metal beat predicting none, though for electrons only narrowly without the gaps of over 5 eV, but those between two metals on one substrate didn't: they were 0.44 eV off against 0.38, though 70% of those measured at 0.2 eV or more had the right sign. The works were compared with those of 62 pairs, mostly from liquid drops on ceramics or glass and then raised by 28% (the median by which the solid metals' calculated surface energies exceed their liquids' measured surface tensions), and were 0.76 J/m² too high on average, most of all on nitrides, SiC and diamond, and their differences were worse than predicting none (1.04 against 0.54 J/m²). The dipole is unchecked. Where two metals' barriers were calculated to differ by 0.65 eV or more, the measured difference was typically a third of that, so a ranking of metals is the calculation's, and may not hold in real contacts. The 25 electron barriers that were calculated at 0.6 eV or less, with 1.5 eV or more for holes, were 0.5 eV too low on average. About a fifth of the library was added after this comparison: most of its magnets, ordered alloys and semimetals, every crystal of over 24 atoms, and those with Pr, Nd or a noble gas. Eleven electron barriers with those metals, seven of them Cr's, were then 0.77 eV off, or 0.43 without Cr on BN, which was 2.2 eV too low. Three more were stopped unfinished.", "properties": {"electron barrier": {"bar": "missed, with an error in a change of substrate of 0.63 eV, against a bar of 0.40 and 1.31 for predicting no change", "least_change_taken_as_resolved": "0.65 eV"}, "hole barrier": {"bar": "missed, with an error in a change of substrate of 0.80 eV, against a bar of 0.40 and 1.71 for predicting no change", "least_change_taken_as_resolved": "0.8 eV"}}, "failed": {"a barrier's change between two metals on one substrate": "an error of 0.44 eV, against a bar of 0.40 and 0.38 for predicting no change", "work of separation": "an error in a change of 1.04 J/m², against a bar of 0.45 and 0.54 for predicting no change"}}, "known_limit": "Against measurements of liquid metals on crystals with a gap, this method's works of separation did worse than predicting no change. They are those of ideal, clean faces, and can be many times the measured ones, above all on diamond, SiC and nitrides.", "warnings": ["Nothing tests how far the two crystals would react in time, or whether this interface could be grown. Other faces, endings or oxygen contents can give very different values."], "caution": "Some of these results are doubtful; see the notes after them.", "substrate": {"formula": "RuS2", "space_group": "Pa-3", "lattice_lengths_A": [5.618, 5.618, 5.618], "face": "(100)", "cells_in_the_ending": 1, "outer_planes_before_relaxing": "S₂, Ru₂ at 0.6 Å, S₂ at 1.3 Å, S₂ at 2.8 Å", "on_the_relaxed_bare_face": "each element's outermost atom lies at a depth of 0.0 Å for S and 0.7 Å for Ru", "hse06_gap_eV": 1.75, "r2scan_rvv10_gap_without_spin_orbit_coupling_eV": 0.89, "spin_orbit_coupling_included": true, "bare_ionisation_energy_eV": 6.11, "bare_electron_affinity_eV": 4.36}, "film": {"formula": "TiAl", "space_group": "P4/mmm", "lattice_lengths_A": [2.806, 2.806, 4.061], "face": "(110)", "cells_in_the_ending": 1, "outer_planes_before_relaxing": "TiAl, TiAl at 2.0 Å", "on_the_relaxed_bare_face": "each element's outermost atom lies at a depth of 0.0 Å for Al and 0.0 Å for Ti", "note": "The lattice lengths are the unstrained crystal's, and the bare levels the strained film's.", "bare_work_function_eV": 4.23}, "fit": "2 cells of TiAl(110) on 1 of RuS₂(100), with [1-11] along [010], in 31.6 Å² and 72 atoms; the film is strained by +0.1% and −2.2% in the plane and +1.2% along its normal", "values": {"electron_barrier_eV": 0.17, "hole_barrier_eV": 1.58, "work_of_separation_J_per_m2": 2.88, "shortest_distance_across_A": 2.3, "interface_dipole_eV": -0.29}, "standard_errors": {"electron_barrier_eV": 0.2, "hole_barrier_eV": 0.2, "interface_dipole_eV": 0.2}, "definitions": {"electron_barrier_eV": "The substrate's conduction edge less the Fermi level.", "hole_barrier_eV": "The Fermi level less the substrate's valence edge.", "work_of_separation_J_per_m2": "The energy to part the interface into two relaxed slabs, with the film still strained.", "shortest_distance_across_A": "The shortest distance between an atom of the substrate and one of the film.", "interface_dipole_eV": "How far joining raises the film's levels against the substrate's, from where a common vacuum level puts them.", "standard_errors": "Rough allowances for tied endings, a field in a slab, charge in r²SCAN's bands or a semimetal's gap on the k-mesh. They aren't statistical, and leave out the method's own error."}, "search": ["the learned potential PET-MAD, with D3's dispersion, relaxed 32 placings, and has a work of separation of 3.25 J/m² for this one", "RuS₂ ends, before relaxing and in one cell of its face, in S₂, Ru₂ at 0.6 Å, S₂ at 1.3 Å, S₂ at 2.8 Å", "TiAl ends, before relaxing and in one cell of its face, in TiAl, TiAl at 2.0 Å", "TiAl's (110) is (100) on the fcc-like axes that are often used for it"], "other_endings": [], "bonding": "shortest distance across 2.30 Å (Al–S, the film's atom first); contacts within 1.17 times their covalent radii and 0.7 Å of both atoms' shortest: Al–S 6.3 per nm² at 2.30–2.33 Å, Ti–S 19.0 per nm² at 2.32–2.58 Å, Al–Ru 6.3 per nm² at 2.58–2.59 Å, Ti–Ru 6.3 per nm² at 2.66–2.74 Å", "structure": {"cell_A": [[5.618, 0.0, 0.0], [0.0, 5.618, 0.0], [0.0, 0.0, 46.08]], "symbols": "S S Ru Ru S S S S Ru Ru S S S S Ru Ru S S S S Ru Ru S S S S Ru Ru S S S S Ru Ru S S S S Ru Ru S S S S Ru Ru S S Ti Al Ti Al Ti Al Ti Al Ti Al Ti Al Ti Al Ti Al Ti Al Ti Al Ti Al Ti Al", "substrate_atoms": 48, "positions_from_the_learned_potential_A": [[3.44, 3.38, 6.75], [4.99, 0.56, 6.75], [5.59, 2.7, 7.45], [2.85, 5.5, 7.45], [2.18, 2.1, 7.95], [0.63, 4.91, 7.96], [3.43, 4.97, 9.52], [5.0, 2.16, 9.52], [5.61, 5.61, 10.16], [2.82, 2.8, 10.16], [2.17, 0.63, 10.8], [0.64, 3.44, 10.8], [3.44, 3.44, 12.35], [4.99, 0.63, 12.35], [0.0, 2.81, 12.98], [2.81, 0.0, 12.98], [2.18, 2.18, 13.6], [0.63, 4.99, 13.6], [3.44, 4.99, 15.16], [4.99, 2.18, 15.16], [0.0, 0.0, 15.78], [2.81, 2.81, 15.78], [2.18, 0.63, 16.41], [0.63, 3.44, 16.41], [3.44, 3.44, 17.96], [4.99, 0.63, 17.96], [0.0, 2.81, 18.59], [2.81, 0.0, 18.59], [2.18, 2.18, 19.22], [0.63, 4.99, 19.22], [3.44, 4.99, 20.77], [4.99, 2.18, 20.77], [0.0, 0.0, 21.4], [2.81, 2.81, 21.4], [2.18, 0.63, 22.03], [0.63, 3.44, 22.03], [3.43, 3.44, 23.58], [4.99, 0.63, 23.58], [0.02, 2.82, 24.21], [2.79, 0.01, 24.22], [2.17, 2.18, 24.85], [0.64, 4.98, 24.84], [3.48, 4.92, 26.37], [4.95, 2.12, 26.36], [5.51, 5.62, 27.01], [2.91, 2.82, 27.02], [1.76, 1.02, 27.88], [1.03, 3.83, 27.92], [4.24, 0.85, 39.33], [4.24, 3.66, 39.33], [0.03, 2.26, 37.33], [0.03, 5.07, 37.37], [4.24, 0.86, 35.34], [1.43, 0.86, 35.35], [0.02, 2.27, 33.38], [0.03, 5.08, 33.34], [4.24, 0.84, 31.35], [1.42, 0.87, 31.38], [5.29, 2.11, 28.74], [0.05, 5.13, 29.55], [1.43, 3.66, 39.33], [1.43, 0.86, 39.33], [2.84, 5.07, 37.33], [2.84, 2.26, 37.37], [1.43, 3.66, 35.34], [4.24, 3.67, 35.35], [2.85, 5.06, 33.38], [2.83, 2.26, 33.33], [1.44, 3.67, 31.39], [4.25, 3.65, 31.29], [3.11, 4.94, 28.78], [2.77, 2.25, 29.56]], "relaxed_positions_A": [[3.44, 3.38, 6.75], [4.99, 0.56, 6.75], [5.59, 2.7, 7.45], [2.85, 5.5, 7.45], [2.18, 2.1, 7.95], [0.63, 4.91, 7.96], [3.43, 4.97, 9.52], [5.0, 2.16, 9.52], [5.61, 5.61, 10.16], [2.82, 2.8, 10.16], [2.17, 0.63, 10.8], [0.64, 3.44, 10.8], [3.44, 3.44, 12.35], [4.99, 0.63, 12.35], [0.0, 2.81, 12.98], [2.81, 0.0, 12.98], [2.18, 2.18, 13.6], [0.63, 4.99, 13.6], [3.44, 4.99, 15.16], [4.99, 2.18, 15.16], [0.0, 0.0, 15.78], [2.81, 2.81, 15.78], [2.18, 0.63, 16.41], [0.63, 3.44, 16.41], [3.44, 3.44, 17.96], [4.99, 0.63, 17.96], [0.0, 2.81, 18.59], [2.81, 0.0, 18.59], [2.18, 2.18, 19.22], [0.63, 4.99, 19.22], [3.44, 4.99, 20.77], [4.99, 2.18, 20.77], [0.0, 0.0, 21.4], [2.81, 2.81, 21.4], [2.18, 0.63, 22.03], [0.63, 3.44, 22.03], [3.44, 3.44, 23.57], [4.99, 0.63, 23.57], [0.01, 2.81, 24.2], [2.8, -0.0, 24.21], [2.17, 2.18, 24.84], [0.64, 4.98, 24.83], [3.52, 4.9, 26.36], [4.9, 2.1, 26.34], [5.52, 5.64, 27.04], [2.91, 2.84, 27.04], [1.84, 0.98, 27.86], [0.99, 3.82, 27.92], [4.25, 0.86, 39.39], [4.25, 3.67, 39.39], [0.04, 2.26, 37.39], [0.04, 5.07, 37.43], [4.26, 0.86, 35.4], [1.45, 0.86, 35.4], [0.04, 2.26, 33.43], [0.05, 5.07, 33.38], [4.27, 0.84, 31.38], [1.45, 0.87, 31.41], [5.31, 2.07, 28.72], [0.08, 5.13, 29.57], [1.44, 3.67, 39.39], [1.44, 0.86, 39.39], [2.85, 5.07, 37.39], [2.85, 2.26, 37.43], [1.45, 3.67, 35.4], [4.26, 3.67, 35.4], [2.86, 5.06, 33.43], [2.85, 2.26, 33.37], [1.47, 3.67, 31.41], [4.26, 3.65, 31.34], [3.14, 4.92, 28.82], [2.8, 2.25, 29.56]], "largest_force_eV_per_A": 0.033}, "notes_on_the_results": {"warnings": ["The Fermi level has reached r²SCAN's own conduction band, whose carriers hold it back, so the barriers are less sure. The edges are read just behind the relaxed atoms."]}, "run_times": ["structure search with the learned potential PET-MAD and D3 (72 atoms): 142 s on 16 vCPUs (Intel Xeon).", "r²SCAN+rVV10 potentials and edges of a bulk crystal in our DFT code (12 atoms): 5 s on 16 vCPUs (AMD EPYC).", "HSE06 band edges of a bulk crystal in our DFT code (12 atoms): 9 s on 16 vCPUs (AMD EPYC).", "r²SCAN+rVV10 relaxation of a slab in our DFT code, 3 runs (24 to 72 atoms): 33 to 200 s each on 16 vCPUs (AMD EPYC).", "r²SCAN+rVV10 single point of a slab in our DFT code, 3 runs (24 to 72 atoms): 33 to 238 s each on 16 vCPUs (AMD EPYC, Intel Xeon)."]}